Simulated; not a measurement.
{"material": "Pnma SrIn₂O₄(001) on F-43m SiGe(110)", "family": "junctions of semiconductors and insulators", "design": {"substrate": "SiGe", "film": "SrIn2O4", "fit": 1}, "method": "One abrupt interface between two stoichiometric slabs in vacuum, at 0 K, with the film strained to the substrate. Indices are on the axes of each space group's standard setting. Each crystal was relaxed beforehand in r²SCAN+rVV10 in VASP. The learned potential PET-MAD ranked its faces and endings, and with D3 chose the arrangement, and but for magnetic metals and some other magnets set the film's thinning and inner displacements and each slab's far face, which DFT holds as they are. r²SCAN+rVV10 in our DFT code (PAW, 480 eV, dipole correction) relaxed up to 6 Å on each side of the interface, and the same atoms of each slab alone, for up to three pairs of endings. The values are those of the pair with the highest work of separation less the cost of its two cuts, which is the potential's less what the bare slabs gain in DFT. Band edges are those of the unstrained bulk crystals in HSE06, plus any spin–orbit shift from r²SCAN in VASP, lined up by the atoms' potentials in each slab's middle, and followed to the interface along any field there.", "check_against_measurements": {"summary": "The valence offsets were compared with published measurements on 103 pairs, whatever face was measured, and the conduction offsets on 40, many of them derived from measured gaps. They were 0.91 and 0.93 eV off (root mean square). Half of the valence offsets were within 0.38 eV, but 19 missed by over 1 eV, and the worst by 3.9 eV. Sorted afterwards, those with a face that is said to be made neutral by a partly filled plane, or with a warning of a field, did no better than predicting no change, and those with a gap of over 6 eV were about 1.2 eV off. The work and the dipole are unchecked. About a fifth of the library was added after this comparison: most of its magnets, ordered alloys and semimetals, every crystal of over 24 atoms, and those with Pr, Nd or a noble gas.", "properties": {"valence offset": {"bar": "missed, with a mean error in a change of 0.92 eV, against a bar of 0.35 and 1.76 for predicting no change", "least_change_taken_as_resolved": "0.95 eV"}, "conduction offset": {"bar": "missed, with a mean error in a change of 0.70 eV, against a bar of 0.35 and 1.42 for predicting no change", "least_change_taken_as_resolved": "0.95 eV"}}}, "known_limit": "Our DFT code often warns that a k-mesh, which is shifted off Γ, lacks the crystal's symmetry. For 107 bulk crystals with that warning, the HSE06 gaps were within 0.1 eV of VASP's. Its effect on the slabs is untested.", "warnings": ["Only those faces of SrIn₂O₄ that have small cells were tried, so it may have one of lower energy.", "Nothing tests how far the two crystals would react in time, or whether this interface could be grown. Other faces, endings or oxygen contents can give very different values."], "caution": "Some of these results are doubtful; see the notes after them.", "substrate": {"formula": "SiGe", "space_group": "F-43m", "lattice_lengths_A": [5.53, 5.53, 5.53], "face": "(110)", "cells_in_the_ending": 1, "outer_planes_before_relaxing": "SiGe, SiGe at 2.0 Å", "on_the_relaxed_bare_face": "each element's outermost atom lies at a depth of 0.0 Å for Ge and 0.8 Å for Si", "hse06_gap_eV": 1.01, "r2scan_rvv10_gap_without_spin_orbit_coupling_eV": 0.72, "spin_orbit_coupling_included": true, "bare_ionisation_energy_eV": 5.11, "bare_electron_affinity_eV": 4.1}, "film": {"formula": "SrIn2O4", "space_group": "Pnma", "lattice_lengths_A": [9.829, 3.275, 11.516], "face": "(001)", "cells_in_the_ending": 1, "outer_planes_before_relaxing": "O, SrO at 0.7 Å, In₂ at 1.3 Å, O at 1.6 Å", "on_the_relaxed_bare_face": "each element's outermost atom lies at a depth of 0.0 Å for O, 0.8 Å for Sr and 1.0 Å for In", "note": "The lattice lengths are the unstrained crystal's, and the bare levels the strained film's.", "hse06_gap_eV": 3.49, "r2scan_rvv10_gap_without_spin_orbit_coupling_eV": 2.58, "spin_orbit_coupling_included": true, "bare_ionisation_energy_eV": 6.85, "bare_electron_affinity_eV": 3.36}, "fit": "2 cells of SrIn₂O₄(001) on 3 of SiGe(110), with [010] along [1-1-2], in 64.9 Å² and 190 atoms; the film is strained by +3.4% and −2.5% in the plane and −0.4% along its normal", "values": {"valence_offset_eV": -2.6, "conduction_offset_eV": -0.12, "work_of_separation_J_per_m2": 1.71, "shortest_distance_across_A": 1.68, "interface_dipole_eV": -0.86, "alignment": "between types I and II, as the two conduction edges are nearly level"}, "standard_errors": {}, "definitions": {"valence_offset_eV": "The film's valence edge less the substrate's.", "conduction_offset_eV": "The film's conduction edge less the substrate's.", "work_of_separation_J_per_m2": "The energy to part the interface into two relaxed slabs, with the film still strained.", "shortest_distance_across_A": "The shortest distance between an atom of the substrate and one of the film.", "interface_dipole_eV": "How far joining raises the film's levels against the substrate's, from where a common vacuum level puts them."}, "search": ["the learned potential PET-MAD, with D3's dispersion, relaxed 32 placings, and has a work of separation of 1.76 J/m² for this one", "SiGe ends, before relaxing and in one cell of its face, in SiGe, SiGe at 2.0 Å", "SrIn₂O₄ ends, before relaxing and in one cell of its face, in O, SrO at 0.7 Å, In₂ at 1.3 Å, O at 1.6 Å", "the far face of SiGe, away from the interface, is capped with hydrogen, which the count of atoms includes"], "other_endings": [], "bonding": "shortest distance across 1.68 Å (O–Si, the film's atom first); contacts within 1.17 times their covalent radii and 0.7 Å of both atoms' shortest: O–Si 1.5 per nm² at 1.68 Å, O–Ge 1.5 per nm² at 1.87 Å, In–Si 1.5 per nm² at 2.69 Å, In–Ge 1.5 per nm² at 2.80 Å, Sr–Ge 3.1 per nm² at 3.06–3.25 Å, Sr–Si 1.5 per nm² at 3.39 Å", "structure": {"cell_A": [[3.911, 5.53, 0.0], [-7.821, 5.53, 0.0], [0.0, 0.0, 60.48]], "symbols": "Ge Si Ge Si Ge Si Ge Si Ge Si Ge Si Ge Si Ge Si Ge Si Ge Si Ge Si Ge Si H H Ge Si Ge Si Ge Si Ge Si Ge Si Ge Si Ge Si Ge Si Ge Si Ge Si Ge Si Ge Si H H Ge Si Ge Si Ge Si Ge Si Ge Si Ge Si Ge Si Ge Si Ge Si Ge Si Ge Si Ge Si H H O O Sr In In O O O O In In Sr O O O O Sr In In O O O O In In Sr O O O O Sr In In O O O O In In Sr O O O O Sr In In O O O O In In Sr O O O O Sr In In O O O O In In Sr O O O O Sr In In O O O O In In Sr O O O O Sr In In O O O O In In Sr O O O O Sr In In O O O O In In Sr O O", "substrate_atoms": 78, "positions_from_the_learned_potential_A": [[-1.95, 8.28, 8.31], [0.01, 6.93, 8.29], [-3.9, 5.53, 10.23], [-5.86, 4.15, 10.23], [-1.95, 8.3, 12.18], [-3.91, 6.91, 12.18], [-3.91, 5.53, 14.14], [-1.96, 9.68, 14.14], [-1.96, 8.3, 16.09], [-3.91, 6.91, 16.09], [-3.91, 11.06, 18.05], [-1.96, 9.68, 18.05], [-1.96, 8.3, 20.0], [-3.91, 6.91, 20.0], [-3.91, 5.53, 21.96], [-1.96, 9.68, 21.96], [-1.96, 8.3, 23.92], [-3.91, 6.91, 23.92], [-3.91, 5.53, 25.84], [-5.86, 4.16, 25.84], [-1.94, 8.25, 27.75], [-3.94, 6.97, 27.72], [-3.87, 5.69, 29.66], [-5.82, 4.41, 29.38], [-1.95, 9.17, 7.06], [0.01, 6.05, 7.09], [-5.86, 8.28, 8.31], [-3.9, 6.93, 8.29], [-7.81, 5.53, 10.23], [1.96, 4.15, 10.23], [-5.86, 8.3, 12.18], [0.0, 1.38, 12.18], [0.0, 0.0, 14.14], [1.96, 4.15, 14.14], [1.96, 2.77, 16.09], [0.0, 1.38, 16.09], [-0.0, 5.53, 18.05], [1.96, 4.15, 18.05], [-5.87, 8.3, 20.0], [-0.0, 1.38, 20.0], [0.0, 0.0, 21.96], [1.96, 4.15, 21.96], [-5.87, 8.3, 23.92], [-0.0, 1.38, 23.92], [0.02, 0.04, 25.9], [1.97, 4.17, 25.88], [1.98, 2.88, 27.9], [0.06, 1.41, 27.89], [0.12, 0.19, 29.94], [2.14, 4.21, 29.94], [1.96, 3.64, 7.06], [-3.9, 6.05, 7.09], [-1.95, 2.75, 8.31], [0.01, 1.4, 8.29], [0.01, 5.53, 10.23], [-1.95, 4.15, 10.23], [-1.95, 2.77, 12.18], [0.0, 6.91, 12.18], [-0.0, 5.53, 14.14], [-1.96, 4.15, 14.14], [-1.96, 2.77, 16.09], [-0.0, 6.91, 16.09], [-3.91, 5.53, 18.05], [-1.96, 4.15, 18.05], [-1.96, 2.77, 20.0], [0.0, 6.91, 20.0], [-0.0, 5.53, 21.96], [-1.96, 4.15, 21.96], [-1.96, 2.77, 23.92], [0.0, 6.91, 23.92], [-0.03, 5.5, 25.89], [-1.98, 4.09, 25.93], [-2.0, 2.64, 27.88], [-0.05, 6.8, 27.91], [-0.08, 5.28, 29.84], [-2.18, 4.02, 29.81], [-1.95, 3.64, 7.06], [0.01, 0.52, 7.09], [-4.93, 9.04, 53.42], [-1.6, 8.76, 52.83], [1.09, 4.78, 52.65], [-1.71, 6.76, 52.27], [-3.31, 9.97, 52.46], [0.58, 7.21, 52.18], [2.92, 5.56, 51.21], [-3.86, 8.28, 50.85], [-1.47, 6.59, 50.2], [2.42, 3.84, 49.83], [0.66, 7.15, 49.87], [-1.94, 9.0, 49.38], [0.71, 5.04, 49.21], [-4.0, 10.45, 48.57], [-0.08, 7.68, 47.87], [-3.18, 7.8, 47.29], [1.99, 6.21, 47.11], [-3.26, 9.93, 46.63], [-1.51, 6.62, 46.61], [2.4, 3.85, 46.24], [0.06, 5.52, 45.59], [-0.88, 8.24, 45.15], [-3.22, 9.91, 44.5], [0.69, 7.14, 44.13], [2.43, 3.83, 44.11], [-2.82, 7.55, 43.63], [2.36, 5.96, 43.45], [-0.75, 6.09, 42.87], [-4.66, 8.85, 42.13], [-1.55, 8.73, 41.56], [1.09, 4.79, 41.37], [-1.48, 6.6, 40.9], [-3.22, 9.91, 40.87], [0.69, 7.15, 40.5], [3.03, 5.48, 39.86], [-3.85, 8.28, 39.41], [-1.52, 6.62, 38.76], [2.4, 3.85, 38.4], [0.65, 7.16, 38.37], [-1.92, 8.98, 37.9], [0.73, 5.03, 37.71], [-3.99, 10.44, 37.14], [-0.11, 7.7, 36.43], [-3.19, 7.81, 35.81], [2.03, 6.19, 35.59], [-3.29, 9.92, 35.12], [-1.53, 6.65, 35.2], [2.43, 3.8, 34.78], [0.0, 5.57, 34.26], [-0.87, 8.23, 33.63], [-3.22, 9.83, 32.95], [0.74, 7.17, 32.77], [2.34, 3.83, 32.61], [-2.77, 7.54, 32.09], [2.33, 5.95, 32.71], [-0.6, 6.13, 31.41], [-6.89, 6.28, 53.42], [-3.55, 5.99, 52.83], [-0.87, 2.02, 52.65], [-3.66, 4.0, 52.27], [-5.27, 7.2, 52.46], [-1.37, 4.45, 52.18], [0.96, 2.8, 51.21], [-5.82, 5.52, 50.85], [-3.43, 3.83, 50.2], [0.46, 1.07, 49.83], [-1.29, 4.39, 49.87], [-3.9, 6.23, 49.38], [-1.24, 2.28, 49.21], [-5.96, 7.69, 48.57], [-2.03, 4.91, 47.87], [-5.14, 5.03, 47.29], [0.04, 3.44, 47.11], [-5.21, 7.16, 46.63], [-3.47, 3.85, 46.61], [0.44, 1.08, 46.24], [-1.9, 2.75, 45.59], [-2.84, 5.48, 45.15], [-5.18, 7.15, 44.5], [-1.27, 4.38, 44.13], [0.48, 1.07, 44.11], [-4.77, 4.79, 43.63], [0.4, 3.2, 43.45], [-2.7, 3.32, 42.87], [-6.61, 6.09, 42.13], [-3.51, 5.96, 41.56], [-0.86, 2.02, 41.37], [-3.43, 3.83, 40.9], [-5.18, 7.14, 40.87], [-1.27, 4.38, 40.5], [1.07, 2.71, 39.86], [-5.81, 5.52, 39.41], [-3.47, 3.85, 38.76], [0.44, 1.09, 38.4], [-1.3, 4.4, 38.37], [-3.87, 6.21, 37.9], [-1.23, 2.27, 37.71], [-5.95, 7.68, 37.14], [-2.06, 4.95, 36.43], [-5.14, 5.03, 35.75], [0.08, 3.42, 35.63], [-5.22, 7.17, 35.12], [-3.46, 3.86, 35.26], [0.5, 1.04, 34.75], [-1.98, 2.84, 34.21], [-2.81, 5.56, 33.65], [-5.15, 7.13, 32.93], [-1.21, 4.43, 32.85], [0.39, 1.09, 32.57], [-4.76, 4.79, 32.42], [0.35, 3.17, 32.57], [-2.51, 3.39, 31.32]], "relaxed_positions_A": [[-1.95, 8.28, 8.31], [0.01, 6.93, 8.29], [-3.9, 5.53, 10.23], [-5.86, 4.15, 10.23], [-1.95, 8.3, 12.18], [-3.91, 6.91, 12.18], [-3.91, 5.53, 14.14], [-1.96, 9.68, 14.14], [-1.96, 8.3, 16.09], [-3.91, 6.91, 16.09], [-3.91, 11.06, 18.05], [-1.96, 9.68, 18.05], [-1.96, 8.3, 20.0], [-3.91, 6.91, 20.0], [-3.91, 5.53, 21.96], [-1.96, 9.68, 21.96], [-1.96, 8.3, 23.92], [-3.91, 6.91, 23.92], [-3.89, 5.53, 25.84], [-5.85, 4.18, 25.84], [-1.92, 8.24, 27.79], [-3.95, 7.01, 27.7], [-3.84, 5.71, 29.65], [-5.85, 4.58, 29.21], [-1.95, 9.17, 7.06], [0.01, 6.05, 7.09], [-5.86, 8.28, 8.31], [-3.9, 6.93, 8.29], [-7.81, 5.53, 10.23], [1.96, 4.15, 10.23], [-5.86, 8.3, 12.18], [0.0, 1.38, 12.18], [0.0, 0.0, 14.14], [1.96, 4.15, 14.14], [1.96, 2.77, 16.09], [0.0, 1.38, 16.09], [0.0, 5.53, 18.05], [1.96, 4.15, 18.05], [-5.87, 8.3, 20.0], [0.0, 1.38, 20.0], [0.0, 0.0, 21.96], [1.96, 4.15, 21.96], [-5.87, 8.3, 23.92], [0.0, 1.38, 23.92], [0.02, 0.03, 25.89], [1.96, 4.18, 25.87], [1.97, 2.9, 27.89], [0.09, 1.42, 27.85], [0.08, 0.2, 29.95], [2.12, 4.2, 29.94], [1.96, 3.64, 7.06], [-3.9, 6.05, 7.09], [-1.95, 2.75, 8.31], [0.01, 1.4, 8.29], [0.01, 5.53, 10.23], [-1.95, 4.15, 10.23], [-1.95, 2.77, 12.18], [0.0, 6.91, 12.18], [0.0, 5.53, 14.14], [-1.96, 4.15, 14.14], [-1.96, 2.77, 16.09], [0.0, 6.91, 16.09], [-3.91, 5.53, 18.05], [-1.96, 4.15, 18.05], [-1.96, 2.77, 20.0], [0.0, 6.91, 20.0], [0.0, 5.53, 21.96], [-1.96, 4.15, 21.96], [-1.96, 2.77, 23.92], [0.0, 6.91, 23.92], [-0.03, 5.5, 25.87], [-1.97, 4.09, 25.92], [-1.99, 2.63, 27.87], [-0.03, 6.79, 27.89], [-0.09, 5.29, 29.83], [-2.17, 4.02, 29.78], [-1.95, 3.64, 7.06], [0.01, 0.52, 7.09], [-4.94, 9.05, 53.41], [-1.61, 8.77, 52.82], [1.08, 4.79, 52.64], [-1.72, 6.77, 52.26], [-3.32, 9.98, 52.45], [0.57, 7.22, 52.17], [2.91, 5.57, 51.2], [-3.87, 8.29, 50.84], [-1.48, 6.61, 50.19], [2.41, 3.85, 49.82], [0.65, 7.17, 49.86], [-1.95, 9.01, 49.37], [0.7, 5.06, 49.2], [-4.01, 10.46, 48.56], [-0.09, 7.69, 47.86], [-3.19, 7.81, 47.28], [1.98, 6.22, 47.1], [-3.27, 9.94, 46.62], [-1.52, 6.63, 46.6], [2.39, 3.86, 46.23], [0.05, 5.53, 45.58], [-0.89, 8.26, 45.14], [-3.23, 9.92, 44.49], [0.68, 7.16, 44.12], [2.42, 3.85, 44.1], [-2.83, 7.57, 43.62], [2.35, 5.97, 43.44], [-0.76, 6.1, 42.86], [-4.67, 8.86, 42.12], [-1.56, 8.74, 41.55], [1.08, 4.8, 41.36], [-1.49, 6.61, 40.89], [-3.23, 9.92, 40.86], [0.68, 7.16, 40.49], [3.02, 5.49, 39.85], [-3.86, 8.3, 39.4], [-1.53, 6.63, 38.76], [2.39, 3.87, 38.39], [0.64, 7.17, 38.36], [-1.93, 8.99, 37.89], [0.72, 5.05, 37.7], [-4.0, 10.46, 37.13], [-0.12, 7.71, 36.42], [-3.2, 7.82, 35.82], [2.02, 6.2, 35.58], [-3.3, 9.93, 35.12], [-1.54, 6.66, 35.2], [2.42, 3.82, 34.77], [-0.01, 5.58, 34.24], [-0.89, 8.25, 33.63], [-3.21, 9.84, 32.94], [0.72, 7.18, 32.76], [2.34, 3.84, 32.6], [-2.81, 7.54, 32.13], [2.32, 5.96, 32.67], [-0.62, 6.17, 31.4], [-6.9, 6.29, 53.41], [-3.56, 6.01, 52.82], [-0.88, 2.03, 52.64], [-3.67, 4.01, 52.26], [-5.28, 7.22, 52.45], [-1.38, 4.46, 52.17], [0.95, 2.81, 51.2], [-5.83, 5.53, 50.84], [-3.44, 3.84, 50.19], [0.45, 1.09, 49.82], [-1.3, 4.4, 49.86], [-3.91, 6.25, 49.37], [-1.25, 2.29, 49.2], [-5.97, 7.7, 48.56], [-2.04, 4.93, 47.86], [-5.15, 5.05, 47.28], [0.03, 3.46, 47.1], [-5.22, 7.17, 46.62], [-3.48, 3.87, 46.6], [0.43, 1.1, 46.23], [-1.91, 2.77, 45.58], [-2.85, 5.49, 45.14], [-5.19, 7.16, 44.49], [-1.28, 4.39, 44.12], [0.47, 1.08, 44.1], [-4.78, 4.8, 43.62], [0.39, 3.21, 43.44], [-2.71, 3.33, 42.86], [-6.62, 6.1, 42.12], [-3.52, 5.97, 41.55], [-0.87, 2.03, 41.36], [-3.44, 3.85, 40.89], [-5.19, 7.16, 40.86], [-1.28, 4.39, 40.49], [1.06, 2.72, 39.85], [-5.82, 5.53, 39.4], [-3.48, 3.86, 38.76], [0.43, 1.1, 38.39], [-1.31, 4.41, 38.36], [-3.88, 6.22, 37.89], [-1.24, 2.28, 37.7], [-5.96, 7.69, 37.13], [-2.07, 4.96, 36.42], [-5.15, 5.04, 35.75], [0.07, 3.43, 35.62], [-5.24, 7.18, 35.12], [-3.47, 3.87, 35.25], [0.49, 1.05, 34.76], [-1.99, 2.84, 34.2], [-2.83, 5.57, 33.65], [-5.17, 7.12, 32.94], [-1.23, 4.44, 32.83], [0.39, 1.11, 32.58], [-4.78, 4.8, 32.42], [0.33, 3.19, 32.59], [-2.54, 3.42, 31.3]], "largest_force_eV_per_A": 0.045}, "notes_on_the_results": {"warnings": ["Alone, the slab of SiGe has states deep in its gap, as a face that isn't fully reconstructed does. Its bare levels, the dipole and the work may therefore be far from a real surface's, and so may the line-up where the crystals hardly bond."]}, "run_times": ["structure search with the learned potential PET-MAD and D3 (190 atoms): 394 s on 16 vCPUs (AMD EPYC).", "r²SCAN+rVV10 potentials and edges of a bulk crystal in our DFT code, 2 runs (2 to 28 atoms): 3 to 10 s each on 16 vCPUs (AMD EPYC).", "HSE06 band edges of a bulk crystal in our DFT code (2 atoms): 4 s on 16 vCPUs (AMD EPYC).", "HSE06 band edges of a bulk crystal in our DFT code (28 atoms): 8 s on 60 vCPUs (AMD EPYC).", "r²SCAN+rVV10 relaxation of a slab in our DFT code, 3 runs (78 to 190 atoms): 109 to 844 s each on 16 vCPUs (AMD EPYC, Intel Xeon).", "r²SCAN+rVV10 single point of a slab in our DFT code, 3 runs (78 to 190 atoms): 38 to 214 s each on 16 vCPUs (AMD EPYC, Intel Xeon)."]}